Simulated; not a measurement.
{"film": "amorphous Ga–Zn oxide (Ga:Zn = 1:2)", "defect": "an oxygen vacancy", "series": "Oxygen vacancies in amorphous Ga–Zn oxide (Ga:Zn = 1:2), from site to site", "method": "Plane-wave PAW DFT in our DFT code, at the one k-point (¼, ¼, ¼) and at the film's own fixed lattice. r²SCAN found the structures, with the middle of a smooth cutoff at 330 eV in the searches and then at 540 eV. HSE06, DD-PBE0 and HISS are single points at those structures, at 510 eV. DD-PBE0 has 1/ε∞ = 0.302 of exact exchange, by the film's calculated ε∞, and HISS is a double range-separated hybrid. An even number of electrons was relaxed without spin, and then tested for a lower magnetic state in r²SCAN, but in the hybrids only at saddles with a narrow gap. \"HSE06, relaxed\" is no single point, but has each structure converged again in HSE06. At each charge DFT relaxed starting structures about the site, and for a full shell that stayed there a learned potential proposed more. The lowest form at the site was taken, which needn't be the lowest in the cell. Where hops were searched, it then settled, step by step, into any lower minimum that it reaches with its electrons kept, either over less than 0.2 eV or, if that minimum is no hop away, by a way no higher than its lowest hop. Values are for the settled form unless they say otherwise. A vacancy lies at that O site of the perfect film which is left over when all O are matched to those by the least movement, so it can move while trapped electrons stay on some of the same metals. An ionised one often settles at another site, and its main level then includes that move. Annealing, which wasn't done, would let an ionised one find lower sites and the glass close up further about it, and so raise its levels. A hop moves an O or H by over 1.5 Å to another site, or changes what an H is bonded to. It keeps any trapped electrons at every minimum and saddle on its way, and in r²SCAN has a barrier back of at least 0.15 eV. Its barrier is r²SCAN's highest saddle over the start, with no zero-point energy or correction for images. Where it has several, those within 0.1 eV of that one were tested too, and some lower ones, as where its prefactor is large. Its rate adds the waiting time over any of them that lengthens the wait by a quarter or more in some method. An untested one may still be the slowest. A rate is along that one way, and counts no time in any minimum but the start. A hop's end may fall further. A single hop may be undone, so these aren't the activation energies of diffusion. Climbing-image nudged elastic bands (NEBs) ran towards the likeliest neighbouring minima. A saddle was sought at each hump, and any that converged was relaxed down both sides, until saddles, or NEBs with no hump, joined the two ends, or a few rounds had run. The lowest hops found are given, with each sort of end in turn. Rates are from harmonic transition-state theory with quantum modes and no thermal expansion, times Skodje and Truhlar's tunnelling factor for a parabolic barrier. A prefactor is one saddle's rate divided by exp(−barrier/kT), so it includes the zero-point energy, which the barrier leaves out. Every method's rate has r²SCAN's prefactor, in which any other mode within 15 cm⁻¹ of zero counts as 15. The modes are the whole cell's, at the lower cutoff. Structures and charges are r²SCAN's. In, Ga and Zn count as bonded to O within 2.65, 2.35 and 2.5 Å, and to H within 2.45, 2.2 and 2.25. A bond to O is broken or made if it passes that by 0.15 Å on both sides. Coordinates are in Å from the O, the vacant site, the H or the middle of two H.", "film's_making": "The film is modelled by 7 cubic, periodic and stoichiometric cells of 156 atoms, with no surface and no hydrogen of their own. A learned potential cooled each from a melt, at 30 K/ps from 1,900 to 700 K, at no pressure. Most compositions were cooled more slowly, but those like this one then tend to crystallise. 1 more of this film's cells was dropped for beginning to crystallise. r²SCAN relaxed the cells to zero pressure, though a cube keeps a shear stress of about 1 GPa, and aged them: it put a vacancy (neutral, and +2) or a proton at each O, or a hydride beside each metal atom, relaxed, undid that and relaxed again, and kept any form that was over 0.04 eV lower with no O–O or metal–metal bond. A wider search can still find lower ones. A sputtered or ALD film isn't made so, and its structure may differ.", "known_errors": "At 34 sites r²SCAN's search was repeated with twice the effort and another seed. Of their 50 lowest barriers, 37 stayed within 0.05 eV. The rest moved by a median of 24%, and three several-fold, mostly as the defect began in another form. At the full cutoff and with opposite finite differences, 12 hops' r²SCAN prefactors moved by 0.08 of a decade (root mean square; 20%), but the harmonic approximation itself wasn't tested. Converged again in cells eight times as large, in r²SCAN at the lower cutoff, 61 barriers moved by 0.10 eV (root mean square; 12% of their mean), and most where the defect rearranges the film widely. Nine more had saddles whose filled level lay over r²SCAN's conduction edge or within 0.3 eV of it, and at least four of those ionised. Even with their electrons kept at the defect, the nine fell by 25% on average (17% in HSE06 at those structures), and two by over 75%. At the same structures, 31 r²SCAN barriers differed in VASP by 0.05 eV (root mean square; 6%). Against the RPA at the same structures, 36 barriers of defects with H were on average 12% lower in r²SCAN, and 7 to 8% in HSE06 and DD-PBE0, while HISS's scattered by 12%. For 24 of bare vacancies, the root mean square difference was 5% in HSE06 and DD-PBE0, 10% in r²SCAN and 14% in HISS. ", "lab_check": "We found no measured barrier or rate that is known to be this defect's, so these values are unchecked. Models of films' anneals and transistors' drift that were built on like calculations have missed their tests against measurements.", "cell": {"atoms": "Ga24 Zn48 O84", "side_Å": 12.56, "film's_density_g/cm³": 5.14}, "site": "cell 1, site 108 (GaZn2), an O that was chosen at random, apart from its cell's others", "charges": [{"charge": "+2", "start": {"vacant_O_site_in_the_perfect_film,_which_isn't_the_chosen_one": {"its_metals_(and_how_many_O_each_has)": "Ga at 1.84 Å (4 O), Zn at 1.92 Å (3 O), Zn at 1.97 Å (4 O)", "Bader_charge_e": -1.3, "electron's_potential_energy_over_the_mean_at_O_eV": 0.52}}, "search": "10 relaxations at neighbouring places, 13 NEBs and 13 saddles, after pooling with another search in this cell", "hops": [{"hop": "the vacancy moves", "saddles_on_the_way": 2, "film's_change": {"furthest_move": "O by 2.55 Å", "move_over_0.5_Å": "5 O, 2 Zn and 2 Ga", "bonds_broken": "1 Ga–O and 2 Zn–O", "bonds_made": "2 Ga–O and 1 Zn–O"}, "saddle": {"its_unstable_mode_moves_most": "O", "moving_O's_metals": "Ga at 1.83 Å (4 O), Ga at 1.87 Å (4 O)", "atoms_within_3.5_Å_of_the_moving_O_xyz": "O 0.00 0.00 0.00; Ga 0.98 1.51 -0.29; Ga -0.16 -0.22 1.85; Ga 0.40 -2.18 -0.90; O 0.05 -1.31 -2.48; Zn -0.98 0.39 -2.61; O 1.48 -0.75 2.43; O 1.74 1.26 -2.01; O -1.77 -0.94 2.20; O -0.95 -2.84 0.16; O 2.05 2.06 1.09; O -0.45 1.36 2.85; O 2.32 -2.30 -0.61; O 0.49 3.17 -0.91; Zn -2.63 -2.07 0.99", "imaginary_wavenumber_cm⁻¹": 62}, "end": {"metals_about_the_emptied_site": "Ga3"}, "end_over_the_start_eV": {"r²SCAN": 0.85, "HSE06": 0.89, "DD-PBE0": 0.92, "HISS": 1.02}, "barrier_eV": {"r²SCAN": 1.17, "HSE06": 1.28, "DD-PBE0": 1.31, "HISS": 1.39, "HSE06, relaxed": 1.29}, "barrier's_range_across_methods": {"eV": 0.22, "percent_of_their_mean": 17}, "zero-point_change_eV": -0.02, "rates": {"100 °C": {"prefactor_THz": 31.0, "log10_of_the_rate_per_second": {"r²SCAN": -2.4, "HSE06": -3.8, "DD-PBE0": -4.2, "HISS": -5.3, "HSE06, relaxed": -3.9}, "range_in_decades": 3.0}, "250 °C": {"prefactor_THz": 30.0, "log10_of_the_rate_per_second": {"r²SCAN": 2.2, "HSE06": 1.2, "DD-PBE0": 0.9, "HISS": 0.1, "HSE06, relaxed": 1.1}, "range_in_decades": 2.1}, "400 °C": {"prefactor_THz": 30.0, "log10_of_the_rate_per_second": {"r²SCAN": 4.7, "HSE06": 3.9, "DD-PBE0": 3.7, "HISS": 3.0, "HSE06, relaxed": 3.8}, "range_in_decades": 1.6}}, "notes": ["At the end, relaxing in HSE06 led to another structure, with a move of 0.6 Å, so that has no value."]}, {"hop": "the vacancy moves", "saddles_on_the_way": 1, "film's_change": {"furthest_move": "O by 2.42 Å", "move_over_0.5_Å": "4 O, 2 Ga and 4 Zn", "bonds_broken": "2 Ga–O and 4 Zn–O", "bonds_made": "2 Ga–O and 2 Zn–O"}, "saddle": {"its_unstable_mode_moves_most": "O", "moving_O's_metals": "Ga at 1.76 Å (4 O), Zn at 1.85 Å (3 O)", "atoms_within_3.5_Å_of_the_moving_O_xyz": "O 0.00 0.00 0.00; Ga 1.24 -0.87 -0.90; Zn -1.67 -0.74 0.30; Ga -0.33 1.13 -2.45; O -1.30 2.11 -1.24; O 0.59 -0.57 -2.71; O 2.78 0.09 -0.62; O -1.37 -2.62 0.45; O 1.35 -2.73 -0.49; Ga 0.31 -2.93 1.09; O -3.29 0.08 0.13; Zn 0.93 -0.52 3.20; O 1.40 -2.13 2.35; O -1.00 -0.32 3.31", "imaginary_wavenumber_cm⁻¹": 142}, "end": {"metals_about_the_emptied_site": "GaZn3"}, "end_over_the_start_eV": {"r²SCAN": 0.89, "HSE06": 0.92, "DD-PBE0": 1.0, "HISS": 1.14, "HSE06, relaxed": 0.93}, "barrier_eV": {"r²SCAN": 1.55, "HSE06": 1.61, "DD-PBE0": 1.69, "HISS": 1.85, "HSE06, relaxed": 1.62}, "barrier's_range_across_methods": {"eV": 0.3, "percent_of_their_mean": 18}, "zero-point_change_eV": -0.03, "rates": {"100 °C": {"prefactor_THz": 2.8, "log10_of_the_rate_per_second": {"r²SCAN": -8.5, "HSE06": -9.3, "DD-PBE0": -10.4, "HISS": -12.5, "HSE06, relaxed": -9.4}, "range_in_decades": 4.0}, "250 °C": {"prefactor_THz": 2.4, "log10_of_the_rate_per_second": {"r²SCAN": -2.5, "HSE06": -3.1, "DD-PBE0": -3.9, "HISS": -5.4, "HSE06, relaxed": -3.2}, "range_in_decades": 2.9}, "400 °C": {"prefactor_THz": 2.2, "log10_of_the_rate_per_second": {"r²SCAN": 0.8, "HSE06": 0.3, "DD-PBE0": -0.3, "HISS": -1.5, "HSE06, relaxed": 0.2}, "range_in_decades": 2.2}}}, {"hop": "the vacancy moves", "saddles_on_the_way": 2, "at_the_highest": "a rearrangement on the way", "film's_change": {"furthest_move": "O by 1.77 Å", "move_over_0.5_Å": "7 O, 2 Ga and 5 Zn", "bonds_broken": "1 Ga–O and 4 Zn–O", "bonds_made": "1 Ga–O and 4 Zn–O"}, "saddle": {"its_unstable_mode_moves_most": "Ga", "moving_O's_metals": "Ga at 1.83 Å (4 O), Zn at 1.93 Å (4 O), Zn at 2.00 Å (4 O)", "atoms_within_3.5_Å_of_the_moving_O_xyz": "O 0.00 0.00 0.00; Ga 1.74 -0.42 0.39; Zn -1.21 -1.37 0.62; Zn -0.59 0.36 -1.88; Ga -0.33 2.55 0.32; O 0.21 2.22 -1.39; O -2.45 0.68 -1.34; O -2.08 -1.96 -0.97; O 2.05 -2.23 0.19; O 2.21 0.11 2.10; O 2.96 0.69 -0.44; O -0.58 -2.41 2.11; O 0.24 2.57 2.02; O -2.38 -0.33 2.30; Zn 2.14 2.11 -1.56", "imaginary_wavenumber_cm⁻¹": 118}, "end": {"metals_about_the_emptied_site": "GaZn2"}, "end_over_the_start_eV": {"r²SCAN": 0.99, "HSE06": 0.99, "DD-PBE0": 1.0, "HISS": 1.04, "HSE06, relaxed": 1.0}, "barrier_eV": {"r²SCAN": 1.57, "HSE06": 1.63, "DD-PBE0": 1.64, "HISS": 1.66, "HSE06, relaxed": 1.64}, "barrier's_range_across_methods": {"eV": 0.09, "percent_of_their_mean": 5}, "zero-point_change_eV": -0.01, "rates": {"100 °C": {"prefactor_THz": 30.0, "log10_of_the_rate_per_second": {"r²SCAN": -7.8, "HSE06": -8.6, "DD-PBE0": -8.7, "HISS": -9.0, "HSE06, relaxed": -8.7}, "range_in_decades": 1.2}, "250 °C": {"prefactor_THz": 33.0, "log10_of_the_rate_per_second": {"r²SCAN": -1.6, "HSE06": -2.2, "DD-PBE0": -2.3, "HISS": -2.5, "HSE06, relaxed": -2.3}, "range_in_decades": 0.8}, "400 °C": {"prefactor_THz": 34.0, "log10_of_the_rate_per_second": {"r²SCAN": 1.8, "HSE06": 1.3, "DD-PBE0": 1.2, "HISS": 1.1, "HSE06, relaxed": 1.3}, "range_in_decades": 0.6}}}, {"hop": "the vacancy moves", "saddles_on_the_way": 3, "film's_change": {"furthest_move": "O by 1.98 Å", "move_over_0.5_Å": "4 O, 3 Zn and 2 Ga", "bonds_broken": "2 Ga–O and 4 Zn–O", "bonds_made": "3 Ga–O and 5 Zn–O"}, "saddle": {"its_unstable_mode_moves_most": "O", "moving_O's_metals": "Ga at 1.78 Å (4 O), Zn at 1.93 Å (4 O)", "atoms_within_3.5_Å_of_the_moving_O_xyz": "O 0.00 0.00 0.00; Ga -0.06 -1.03 -1.45; Zn 0.65 -0.20 1.81; Zn -2.69 -0.59 0.78; O 0.19 -2.83 -0.78; O -1.64 -0.63 -2.46; O 0.32 -2.09 2.17; Ga -0.71 -2.90 0.90; O -2.31 -2.34 0.25; O 2.69 0.06 1.98; Ga -1.72 1.17 -2.71", "imaginary_wavenumber_cm⁻¹": 91}, "end": {"metals_about_the_emptied_site": "Ga2Zn"}, "end_over_the_start_eV": {"r²SCAN": 1.85, "HSE06": 1.91, "DD-PBE0": 1.97, "HISS": 2.13, "HSE06, relaxed": 1.91}, "barrier_eV": {"r²SCAN": 2.01, "HSE06": 2.04, "DD-PBE0": 2.09, "HISS": 2.24, "HSE06, relaxed": 2.05}, "barrier's_range_across_methods": {"eV": 0.23, "percent_of_their_mean": 11}, "zero-point_change_eV": -0.02, "rates": {"100 °C": {"prefactor_THz": 7.3, "log10_of_the_rate_per_second": {"r²SCAN": -14.3, "HSE06": -14.7, "DD-PBE0": -15.4, "HISS": -17.4, "HSE06, relaxed": -14.8}, "range_in_decades": 3.1}, "250 °C": {"prefactor_THz": 6.9, "log10_of_the_rate_per_second": {"r²SCAN": -6.5, "HSE06": -6.8, "DD-PBE0": -7.3, "HISS": -8.7, "HSE06, relaxed": -6.9}, "range_in_decades": 2.2}, "400 °C": {"prefactor_THz": 6.7, "log10_of_the_rate_per_second": {"r²SCAN": -2.2, "HSE06": -2.4, "DD-PBE0": -2.9, "HISS": -3.9, "HSE06, relaxed": -2.5}, "range_in_decades": 1.7}}}]}, {"charge": "0", "start": {"vacant_O_site_in_the_perfect_film": {"its_metals_(and_how_many_O_each_has)": "Ga at 1.81 Å (4 O), Zn at 1.93 Å (4 O), Zn at 1.94 Å (5 O)", "Bader_charge_e": -1.3, "electron's_potential_energy_over_the_mean_at_O_eV": 0.33}, "trapped_electrons": {"of_the_highest_filled_level": "Ga with 3 O has 20% (and gains 0.75 e), Zn with 3 O has 14% (and gains 0.37 e)", "closest_of_those_metals": "Ga–Zn at 2.57 Å, against 3.24 in the perfect film"}}, "search": "15 relaxations at neighbouring places, 12 NEBs and 13 saddles", "ionising": "It can give electrons to the conduction band. In r²SCAN the lowest such way found has its top 1.13 eV over the start. That is only an upper bound, and has no rate, since the band lies well over its true edge at this k-point. That way is lower than any hop that was found at this charge, so in r²SCAN it would probably ionise first.", "hops": [{"hop": "the vacancy moves", "saddles_on_the_way": 1, "film's_change": {"furthest_move": "O by 2.10 Å", "move_over_0.5_Å": "2 O, 2 Ga and 2 Zn", "bonds_broken": "2 Ga–O and 1 Zn–O", "bonds_made": "2 Ga–O and 2 Zn–O"}, "saddle": {"its_unstable_mode_moves_most": "O", "moving_O's_metals": "Ga at 1.89 Å (5 O), Ga at 1.89 Å (4 O), Ga at 1.91 Å (4 O)", "atoms_within_3.5_Å_of_the_moving_O_xyz": "O 0.00 0.00 0.00; Ga -0.70 1.70 0.44; Ga 0.86 -0.21 1.68; Ga 0.32 -1.31 -1.34; O -0.44 0.87 2.35; Zn 2.11 0.67 -1.64; O -0.48 -2.73 -0.34; O 0.88 2.70 0.19; O -1.22 2.28 -1.45; O -1.28 -0.66 -2.61; O 1.04 -1.99 2.18; O 2.39 0.74 1.95", "imaginary_wavenumber_cm⁻¹": 53}, "end": {"trapped_electrons": {"of_the_highest_filled_level": "Ga with 3 O has 20% (and gains 0.73 e), Zn with 3 O has 15% (and gains 0.38 e)", "closest_of_those_metals": "Ga–Zn at 2.40 Å, against 3.49 in the perfect film"}, "metals_about_the_emptied_site": "GaZn2"}, "end_over_the_start_eV": {"r²SCAN": 0.86, "HSE06": 0.92, "DD-PBE0": 0.91, "HISS": 0.88, "HSE06, relaxed": 0.91}, "barrier_eV": {"r²SCAN": 1.38, "HSE06": 1.46, "DD-PBE0": 1.49, "HISS": 1.56, "HSE06, relaxed": 1.47}, "barrier's_range_across_methods": {"eV": 0.18, "percent_of_their_mean": 12}, "zero-point_change_eV": -0.01, "rates": {"100 °C": {"prefactor_THz": 1.8, "log10_of_the_rate_per_second": {"r²SCAN": -6.4, "HSE06": -7.5, "DD-PBE0": -7.8, "HISS": -8.9, "HSE06, relaxed": -7.5}, "range_in_decades": 2.4}, "250 °C": {"prefactor_THz": 1.8, "log10_of_the_rate_per_second": {"r²SCAN": -1.1, "HSE06": -1.8, "DD-PBE0": -2.1, "HISS": -2.8, "HSE06, relaxed": -1.9}, "range_in_decades": 1.7}, "400 °C": {"prefactor_THz": 1.8, "log10_of_the_rate_per_second": {"r²SCAN": 1.9, "HSE06": 1.3, "DD-PBE0": 1.1, "HISS": 0.6, "HSE06, relaxed": 1.3}, "range_in_decades": 1.3}}}]}], "note_on_the_runs": "A run of rough relaxations has up to four, with the time of all and the steps of the longest.", "run_times": ["rough r²SCAN relaxations of a search, in our DFT code, 7 runs (155 atoms): 268 to 1,245 s each on 4 vCPUs (AMD EPYC, Intel Xeon).", "rough r²SCAN bands, with their saddles and descents, in our DFT code, 25 runs (155 atoms): 380 to 2,774 s each on 4 vCPUs (AMD EPYC, Intel Xeon).", "a rough r²SCAN saddle and its descents, in our DFT code (155 atoms): 416 s on 4 vCPUs (AMD EPYC 9755).", "r²SCAN saddle search and single point, in our DFT code, 6 runs (155 atoms): 175 to 476 s each on 8 vCPUs (AMD EPYC, AMD EPYC 9755, Intel Xeon).", "single points in HSE06, DD-PBE0, HISS, with the search for lower states, in our DFT code, 10 runs (155 atoms): 34 to 53 s each on one H100.", "HSE06 saddle search and single point, in our DFT code, 5 runs (155 atoms): 22 to 105 s each on one H100.", "r²SCAN relaxation and single point, in our DFT code, 5 runs (155 atoms): 128 to 317 s each on 8 vCPUs (AMD EPYC, AMD EPYC 9755).", "HSE06 relaxation and single point, in our DFT code, 5 runs (155 atoms): 20 to 26 s each on one H100.", "the whole cell's rough r²SCAN force constants, by finite differences, in our DFT code, 7 runs (155 atoms): 141 to 219 s each on one H100."]}